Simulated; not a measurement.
{"property": "energy of slip along a plane", "host": "ZnS", "host_structure": "zinc-blende", "slip": "slip by 1/6[1 1 -2] on (1 1 1), in the glide set", "condition": "+2% of biaxial strain", "series": ["The slip by 1/6[1 1 -2] on (1 1 1), in the glide set in zinc-blende ZnS, by biaxial strain"], "definition": "It's the generalised stacking-fault energy: the excess over the perfect crystal, for each unit of area, as the crystal above a plane slips on that below. Its highest value is the unstable fault energy, and isn't a dislocation's Peierls barrier. On the straight path the atoms and the cell relax only along the normal. No atom relaxes along the vector, and the plane keeps its smallest cell, so a lower route may exist. The strain lies in the fault's plane, and the crystal is free along the normal.", "method": "r²SCAN, with plane waves and PAW, in a leaning periodic cell of 14 atoms with no vacuum, and one slip plane in its 22 Å. The learned potential PET-MAD mapped 99 shifts, up to 0.8 Å to either side of the straight path, in the unstrained neutral crystal. It found no route over 4% lower, and r²SCAN's top fell by under 2% when it was shaken and freed sideways. The plane waves faded out smoothly about a cutoff of 360 eV, with Gaussian smearing of 0.05 eV, and energies are taken to zero width. It was relaxed on 7×7×1 (generalised) k-points, and its energy is on 12×12×1 (generalised). The DFT code's search for lower electronic states ran on each final structure, and included magnetic ones. HSE06, PBEsol and LDA repeated the highest points and the end as single points on r²SCAN's structures, at 300, 300 and 300 eV. The structures were scaled by 0.994 for PBEsol and 0.983 for LDA, which brings the pure host to that functional's own volume. HSE06 took the coarser mesh, and its energies add r²SCAN's change from that to the finer one. There is no spin–orbit coupling, and no vibration or temperature. Neighbours are listed out to 2.85 Å, or to 1.22 times the nearest one's distance if that is more.", "known_errors": "The energy of slip hasn't been checked against measurements. Cells half as long again moved six curves' tops by 0.3% on average. A search on a wider grid, with about four times the points, found no lower unbroken path for any of 20 curves drawn at random. The effect of strain or of carriers hasn't been checked against measurements.", "geometry_r2SCAN": {"vector_in_the_printed_cells_ang": [1.944, 1.122, 0.0], "its_length_ang": 2.245, "gap_between_the_atomic_planes_ang": 0.735}, "straight_path": {"highest_energy_mJ_per_m2": {"r2SCAN": 693, "HSE06": 688, "PBEsol": 727, "LDA": 804}, "agreement": "The methods agree on the sign. They span 116, or 16% of their mean size.", "its_share_of_the_vector": 0.5, "steepest_slope_r2SCAN_GPa": 10.26, "curve_r2SCAN": {"share_of_the_vector": [0.1, 0.2, 0.3, 0.4, 0.5, 0.6, 0.7, 0.8, 0.9, 1.0], "energy_mJ_per_m2": [123, 347, 538, 655, 693, 656, 542, 355, 136, 15.9], "restoring_stress_GPa": [9.15, 9.85, 6.94, 3.41, 0.03, -3.33, -6.79, -9.64, -8.95, 0.0], "expansion_along_the_normal_ang": [0.04, 0.12, 0.19, 0.24, 0.26, 0.25, 0.2, 0.13, 0.06, 0.02], "gap_on_the_mesh_eV": [2.87, 2.64, 2.46, 2.35, 2.32, 2.36, 2.47, 2.67, 2.88, 2.98], "shortest_distance_across_the_plane_ang": ["S–Zn 2.28", "S–Zn 2.24", "S–Zn 2.22", "S–Zn 2.21", "S–Zn 2.20", "S–Zn 2.21", "S–Zn 2.22", "S–Zn 2.24", "S–Zn 2.28", "S–Zn 2.36"]}, "at_the_highest_point_r2SCAN": {"on_the_coarser_mesh_mJ_per_m2": 695, "nearest_inequivalent_atoms": [{"element": "S", "height_ang": -3.58, "neighbours_ang": "1 Zn at 2.327, 3 Zn at 2.364", "bader_charge_e": -0.97}, {"element": "Zn", "height_ang": -2.84, "neighbours_ang": "1 S at 2.318, 3 S at 2.364", "bader_charge_e": 0.99}, {"element": "S", "height_ang": -0.52, "neighbours_ang": "2 Zn at 2.204, 1 Zn at 2.318", "bader_charge_e": -0.98}, {"element": "Zn", "height_ang": 0.52, "neighbours_ang": "2 S at 2.204, 1 S at 2.303", "bader_charge_e": 0.96}, {"element": "S", "height_ang": 2.82, "neighbours_ang": "1 Zn at 2.303, 3 Zn at 2.365", "bader_charge_e": -0.97}, {"element": "Zn", "height_ang": 3.57, "neighbours_ang": "1 S at 2.328, 3 S at 2.365", "bader_charge_e": 0.98}], "cell_ang": [[3.888, 0.0, 0.0], [1.944, 3.367, 0.0], [-0.972, 1.683, 21.78]], "atoms_ang": ["Zn 1.944 1.122 0.243", "S 1.944 1.122 2.570", "Zn 3.888 2.245 3.319", "S 3.888 2.245 5.647", "Zn 1.944 3.367 6.390", "S 1.944 3.367 8.708", "Zn 2.916 1.683 9.746", "S 2.916 1.683 12.049", "Zn 0.972 2.806 12.793", "S 0.972 2.806 15.121", "Zn 2.916 3.928 15.870", "S 2.916 3.928 18.198", "Zn 2.916 1.683 18.946", "S 2.916 1.683 21.274"]}}, "energy_at_the_straight_path's_end_mJ_per_m2": {"r2SCAN": 15.9, "HSE06": 6.6, "PBEsol": 17.1, "LDA": 22.6}, "perfect_crystal_r2SCAN": {"space_group": "F-43m (216)", "unstrained_cell_to_which_the_indices_refer": {"a_ang": 5.39, "b_ang": 5.39, "c_ang": 5.39, "alpha": 90.0, "beta": 90.0, "gamma": 90.0}, "bulk_modulus_at_fixed_shape_and_sites_GPa": 79, "unstrained_gap_eV": 2.71, "stress_xx_yy_zz_GPa_tension_positive": [3.1, 3.1, 0.0], "atoms": [{"element": "Zn", "neighbours_ang": "1 S at 2.339, 3 S at 2.362", "bader_charge_e": 0.97}, {"element": "S", "neighbours_ang": "1 Zn at 2.339, 3 Zn at 2.362", "bader_charge_e": -0.97}]}, "run_times": ["r²SCAN relaxation of the perfect crystal, in the DFT code (2 atoms): 7 s on 8 vCPUs (AMD EPYC).", "a search of paths of slip on the learned potential PET-MAD (8 atoms): 19 s on 16 vCPUs (Intel Xeon).", "r²SCAN single points of the perfect crystal, in the DFT code (14 atoms): 40 s on 8 vCPUs (Intel Xeon).", "r²SCAN relaxations and single points along a slip, in the DFT code, 2 runs (14 atoms): 46 to 271 s each on 16 vCPUs (Intel Xeon, Intel Xeon 6975P-C).", "HSE06 single points on r²SCAN's structures, in the DFT code (14 atoms): 120 s on 16 vCPUs (AMD EPYC).", "PBEsol search for the perfect crystal's volume, in the DFT code (2 atoms): 4 s on 8 vCPUs (AMD EPYC).", "PBEsol single points on r²SCAN's structures, in the DFT code (14 atoms): 32 s on 16 vCPUs (Intel Xeon 6975P-C).", "LDA search for the perfect crystal's volume, in the DFT code (2 atoms): 4 s on 8 vCPUs (AMD EPYC).", "LDA single points on r²SCAN's structures, in the DFT code (14 atoms): 31 s on 16 vCPUs (Intel Xeon 6975P-C)."]}